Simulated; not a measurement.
{"formula": "Mo3NiPtN", "space_group": "P2_13", "property": "orbital make-up of the electronic states", "method": {"name": "r²SCAN, with Löwdin's projections of the states", "program": "our DFT code", "known_error": "In our tests on 61 crystals, our DFT code and VASP agreed within 0.05 eV on a centre and 1 point on a share nine times in ten, but another choice of orbitals often changes a share by 10 to 60% of itself, and typically moves a centre by 0.1 eV, or by 0.3 for an early metal's d and 0.7 for a metal's p."}, "notes": ["Our DFT code projects the states on free atoms' orbitals, made orthogonal by Löwdin's method, and our own script averages over energy, so counts and shares are approximate.", "A shell's centre is the mean energy of the middle 80% of its filled states, over all its element's atoms, and its marks are the means around their 10% and 90% points. Its count includes its share of the bonds, so a formally empty shell has one too.", "What a shell has below the lowest energy that is counted, as in the 2s bands of N, O and F, is left out, so its count can be short.", "Energies are from the Fermi level, and states are counted down to −12 eV. A shell may have gaps between its marks, so its centre is a mean and needn't be a level. Weight in a distant band can pull a mark far out, and the centre too.", "Densities of states are of both spins, and are converged to about 5%, except beside narrow peaks and in dips. Those at the Fermi level are averaged over about 0.1 eV, so beside a steep edge they take in its tail.", "The rest of the states lies in shells that aren't named, such as most elements' outer s, or in no orbital, as between the atoms. Most metals' empty p shells aren't projected on, so their neighbours' counts and shares take in part of that weight.", "These states are calculated without spin–orbit coupling, which would split Pt 5d."], "structure": {"cell": {"a": 6.726}, "sites": [["Mo", "12b", 0.0423, 0.1249, 0.8052], ["Ni", "4a", 0.188, 0.188, 0.188], ["Pt", "4a", 0.5636, 0.5636, 0.5636], ["N", "4a", 0.8737, 0.8737, 0.8737]], "relaxed_in": "r²SCAN", "starting_structure": "a guess, made by putting other elements into another crystal's structure, and relaxing or resizing it with learned potentials"}, "values": {"filled_shells": {"Mo 4d": {"electrons_per_atom": 5.0, "centre_eV": -3.13, "lower_mark_eV": -6.6, "upper_mark_eV": -0.7}, "Ni 3d": {"electrons_per_atom": 8.8, "centre_eV": -1.93, "lower_mark_eV": -4.0, "upper_mark_eV": -0.7}, "Pt 5d": {"electrons_per_atom": 8.8, "centre_eV": -4.27, "lower_mark_eV": -5.7, "upper_mark_eV": -1.4}, "N 2p": {"electrons_per_atom": 4.0, "centre_eV": -6.36, "lower_mark_eV": -8.0, "upper_mark_eV": -3.2}}, "states_at_the_fermi_level_per_eV_per_atom": 0.28, "mean_states_per_eV_per_atom_in_ranges_from_the_fermi_level": {"−1.5 to 0 eV": 0.97, "−0.3 to 0 eV": 0.45, "0 to 0.3 eV": 0.49, "0 to 1.5 eV": 0.66}, "shares_at_the_fermi_level_percent": {"Mo 4d": 56, "Ni 3d": 20, "Pt 5d": 11, "N 2p": 4, "the rest": 9}, "states_at_the_fermi_level_per_eV_per_atom_of_its_element": {"Mo 4d": 0.32, "Ni 3d": 0.34, "Pt 5d": 0.18, "N 2p": 0.07}}, "ground_state": {"method": "r²SCAN", "program": "our DFT code", "energy_above_hull_meV_per_atom": 0, "magnetic_order": "none"}, "notes_on_the_results": {"notes": ["Within 1.5 eV of the Fermi level the density of states, per eV and atom and averaged over about 0.1 eV, is highest (1.39) at −1.15 eV. Within 1.5 eV of the Fermi level it is lowest (0.26) at −0.05 eV."]}, "run_times": {"this_property": ["Our DFT code, r²SCAN single point with density of states (24 atoms, 6×6×6 k-mesh, 10×10×10 k-mesh for the density of states): 64 s on 16 vCPUs (AMD EPYC)."]}}